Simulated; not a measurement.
{"material": "amorphous Si₅₁Al₄₁Ti₈ oxide", "family": "silicate, aluminate and oxynitride glasses", "design": {"Al": 41, "Mg": 0, "Sr": 0, "La": 0, "Y": 0, "Sc": 0, "Ta": 0, "Ti": 8, "nitrogen": 0}, "nominal_atomic_percent": {"Si": 18.25, "Al": 14.67, "Ti": 2.86, "O": 64.22}, "method": "One small cell of this glass, which a learned potential quenched from the melt. r²SCAN in the DFT code relaxed the atoms without spin, in a cell whose volume the potential had set, and HSE06 was run on the result. A gap lies between a cell's highest filled and lowest empty levels at Γ, so tail and defect states count. The formation energy is from the elements' crystals and O₂ and N₂ molecules, with no correction. The quench is many orders of magnitude faster than any real melt's, and the glass has no hydrogen or pores, so a deposited film may be denser or lighter. This composition may crystallise or unmix when it is really melted.", "check_against_measurements": "None of these values has been checked against measurements.", "atoms_in_the_cell": {"Al": 12, "O": 52, "Si": 15, "Ti": 2}, "shows_crystalline_order": false, "formation_energy_ev_per_atom": -2.988, "r2scan_gap_ev": 3.919, "hse06_gap_ev": 5.252, "relaxation": {"converged": true, "steps": 5, "energy_change_ev": -0.086, "largest_force_left_ev_per_angstrom": 0.039}, "structure_from_the_learned_potential": {"cubic_cell_side_angstrom": 10.411, "positions_angstrom": {"Al": [[8.123, 1.341, 7.795], [0.517, 2.42, 8.93], [2.213, 9.83, 9.892], [4.154, 2.455, 1.482], [1.32, 8.968, 4.812], [5.799, 9.866, 9.3], [3.438, 0.876, 4.925], [6.618, 8.019, 4.102], [9.119, 7.861, 3.495], [1.638, 5.398, 9.652], [9.558, 0.665, 3.865], [2.11, 4.688, 7.234]], "O": [[7.811, 2.397, 1.433], [5.15, 0.646, 4.862], [5.999, 5.964, 8.713], [1.544, 8.534, 9.044], [7.344, 1.305, 6.281], [3.259, 5.628, 10.154], [3.914, 10.055, 8.988], [5.599, 5.174, 0.822], [9.872, 2.733, 10.255], [6.446, 1.144, 8.849], [9.991, 9.283, 4.164], [1.3, 6.196, 8.018], [7.008, 3.7, 3.696], [5.038, 7.475, 4.15], [3.361, 5.407, 4.348], [7.91, 6.784, 4.401], [7.806, 4.41, 10.029], [1.106, 3.843, 6.088], [10.171, 6.789, 2.748], [7.355, 6.924, 0.393], [0.134, 0.907, 2.473], [5.963, 3.556, 8.092], [4.571, 2.435, 10.229], [3.11, 2.567, 4.699], [6.253, 5.228, 6.146], [2.382, 7.825, 4.113], [0.63, 5.646, 0.565], [7.629, 8.44, 2.548], [3.823, 4.967, 7.273], [3.672, 4.112, 1.971], [4.084, 1.937, 7.746], [5.459, 1.924, 2.45], [2.054, 9.988, 1.157], [7.667, 1.086, 3.716], [8.654, 9.067, 0.122], [1.021, 4.482, 3.014], [8.946, 4.191, 5.675], [0.976, 8.355, 6.403], [9.68, 2.472, 7.567], [1.761, 0.974, 8.864], [2.801, 0.164, 6.42], [2.627, 1.889, 2.114], [3.735, 6.723, 2.084], [7.11, 9.341, 5.064], [7.022, 8.941, 8.443], [1.576, 3.831, 8.758], [6.023, 9.296, 0.529], [9.12, 0.096, 8.408], [2.163, 0.018, 3.906], [9.152, 4.494, 1.847], [10.058, 1.788, 5.078], [9.552, 7.863, 8.263]], "Si": [[8.717, 3.498, 0.64], [10.087, 3.07, 6.028], [7.359, 8.457, 0.901], [3.114, 0.68, 7.888], [3.608, 6.907, 3.72], [0.745, 7.793, 7.873], [6.714, 0.474, 5.077], [6.712, 5.615, 10.135], [6.951, 2.34, 2.782], [0.077, 5.398, 2.039], [5.262, 2.324, 8.807], [8.602, 9.051, 8.87], [4.041, 5.48, 1.116], [1.698, 0.587, 2.367], [5.4, 4.993, 7.529]], "Ti": [[2.623, 3.905, 3.653], [7.518, 4.97, 4.912]]}}, "structure_relaxed_by_dft": {"cubic_cell_side_angstrom": 10.411, "positions_angstrom": {"Al": [[8.124, 1.306, 7.788], [0.505, 2.429, 8.94], [2.21, 9.819, 9.905], [4.161, 2.455, 1.482], [1.314, 8.958, 4.795], [5.807, 9.849, 9.31], [3.41, 0.907, 4.94], [6.609, 8.019, 4.088], [9.116, 7.853, 3.49], [1.643, 5.404, 9.668], [9.557, 0.671, 3.854], [2.105, 4.681, 7.244]], "O": [[7.805, 2.42, 1.435], [5.125, 0.627, 4.875], [6.007, 5.965, 8.702], [1.546, 8.543, 9.026], [7.332, 1.293, 6.28], [3.279, 5.624, 10.127], [3.911, 10.06, 8.998], [5.612, 5.184, 0.811], [9.879, 2.734, 10.28], [6.455, 1.13, 8.852], [9.983, 9.288, 4.153], [1.304, 6.195, 8.022], [7.016, 3.722, 3.702], [5.022, 7.502, 4.142], [3.387, 5.408, 4.331], [7.901, 6.785, 4.392], [7.821, 4.416, 10.042], [1.067, 3.845, 6.132], [10.196, 6.791, 2.775], [7.375, 6.93, 0.368], [0.133, 0.923, 2.462], [5.981, 3.549, 8.109], [4.589, 2.407, 10.234], [3.081, 2.59, 4.701], [6.232, 5.219, 6.144], [2.358, 7.808, 4.081], [0.639, 5.646, 0.577], [7.631, 8.435, 2.533], [3.823, 4.969, 7.281], [3.677, 4.119, 1.945], [4.1, 1.933, 7.74], [5.46, 1.956, 2.476], [2.047, 9.961, 1.169], [7.657, 1.093, 3.718], [8.658, 9.08, 0.111], [1.05, 4.475, 3.01], [8.926, 4.197, 5.685], [0.959, 8.332, 6.382], [9.651, 2.474, 7.581], [1.77, 0.978, 8.884], [2.769, 0.181, 6.437], [2.637, 1.875, 2.103], [3.72, 6.721, 2.063], [7.124, 9.34, 5.048], [7.025, 8.939, 8.447], [1.589, 3.824, 8.777], [6.02, 9.282, 0.536], [9.145, 0.072, 8.388], [2.15, 0.019, 3.91], [9.163, 4.505, 1.876], [10.042, 1.798, 5.076], [9.552, 7.85, 8.264]], "Si": [[8.729, 3.52, 0.667], [10.063, 3.069, 6.043], [7.37, 8.46, 0.884], [3.113, 0.688, 7.898], [3.597, 6.911, 3.689], [0.737, 7.784, 7.861], [6.692, 0.466, 5.072], [6.723, 5.617, 10.129], [6.952, 2.362, 2.796], [0.099, 5.397, 2.059], [5.274, 2.307, 8.81], [8.602, 9.036, 8.863], [4.051, 5.486, 1.09], [1.7, 0.584, 2.364], [5.406, 4.976, 7.538]], "Ti": [[2.661, 3.922, 3.612], [7.517, 4.972, 4.926]]}}, "run_times": ["a learned potential's quench at 7 K/ps in LAMMPS, 4 melts to a run, 4 runs (397 to 402 atoms): 4,679 to 5,575 s each on 4 vCPUs (AMD EPYC, Intel Xeon).", "a learned potential's quench of 6 small cells in LAMMPS (81 atoms): 143 s on 4 vCPUs (AMD EPYC).", "r²SCAN relaxation, 6 runs (81 atoms): 20 to 84 s each on 16 vCPUs (AMD EPYC).", "r²SCAN single point, 6 runs (81 atoms): 5 to 9 s each on 16 vCPUs (AMD EPYC, Intel Xeon).", "HSE06 single point, 6 runs (81 atoms): 14 to 32 s each on 16 vCPUs (AMD EPYC, Intel Xeon)."]}